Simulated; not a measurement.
{"series": "Thermal ALD on CsCl-type RuSi(110) with SiH4 and then H2", "what_changes": "the metal's precursor", "about": "These values are gathered from the members' own records, and the series may have further members that aren't given here. A pair of members is compared in the methods that have both. The methods disagree on it if two put it in opposite orders, each by more than any stated margin, and it's otherwise too close to tell if one is within that margin. Signs are counted likewise. A percentage is null where the mean size is within the margin. Agreement between methods doesn't show that they're right.", "quantities": [{"quantity": "the lowest temperature at which the precursor by itself goes on depositing its metal, or a carbide, nitride, oxide or phosphide of it, in K", "methods_and_checks": ["Our own mean-field simulations of thermal ALD on one face of the film, every 25 °C from 50 to 650 °C, with rate constants from plane-wave DFT: rev-vdW-DF2's structures and vibrations, and each functional's single points. Doses are 10 Pa of the precursor for 2 s and 100 Pa of each co-reactant for 10 s. optB88-vdW is close kin to rev-vdW-DF2, and RPBE has no dispersion, which can give a molecule a false barrier to landing. The model has only the film's own surface and buries free carbon only where a quantity says so, so it can miss the decomposition that ends a real window. It assumes that by-products never return, so that an uphill cycle can run, that a dose of Si or B limits itself, and that just one layer of a compound film can react in a cycle, and mixes freely. It also assumes that H and a co-reactant's own species don't crowd the precursor's, though in DFT's layers they do. Many windows rest on that, so a note gives rev-vdW-DF2's value with shared crowding where it differs. Each cycle has its own list of steps, whose choice can change a carbon-bearing precursor's growth hundreds of times, and decide whether there is any. A full layer can jam, since a step's products need their whole size in it, which can give a false lack of growth. Growth can be very sensitive to those sizes: making one residue 7% smaller cut one cycle's a hundredfold, and giving fragments that differ only in H their own sizes, in place of one, moved some onsets by over 200 K, in several functionals alike. Growth counts as the film's where it's near its composition, the precursor doesn't go on depositing with its residues, and no one foreign solid stays favoured, with over one atom a nm² of its foreign elements on the face, through all the doses (in unlimited growth, the precursor's) of the last cycle, or of most of the last ones where they swing. One usually is after some dose, so a real film may be impure. Growth doesn't count as self-limited where a longer dose of the precursor, or of a co-reactant with Al or Zn, was found to raise the deposit steeply, to several layers. All four functionals put every checked deposition from a halide, a carbonyl or RuO4 too far uphill, by about half of its enthalpy's mean size, so a lack of growth, or etching, may be false even where they agree. This model missed our pass mark against published processes (70% of each outcome right, and temperatures within 50 K, better than guessing their median and 75% in order). So did an earlier version, whose cases guided its changes. It ran at its own doses, on flat faces, and is fitted to no case, but wasn't built blind to any. Growth counted, self-limited or not, at any temperature that the paper tried, unless one foreign solid stayed favoured. The figures are rev-vdW-DF2's. Its new cases are too few for a pass. Of 6 processes that grew the metal, it grew it in 3, but all of those are just old cases with one more dose. In 6 that grew an oxide or a nitride, it grew no metal, but nothing else either. For 7 precursors, its temperatures of decomposition were a mean 219 K from the published ones (42% of the absolute temperature; +162 K with its sign), or 120 K (23%; +40 K) if their carbon can become graphite, against 85 K for guessing their median. Many of the published ones are only upper bounds, and one is disputed. On the old cases, which are no test of the changes, it grew the metal in 19 of the 24 that did (RPBE in 4, and rev-vdW-DF2 in 2 if every adsorbate crowds every other), and wrongly in 3 of the 11 that didn't. It was off by 78 K (16%; +58 K) in 18 lowest reported temperatures of growth, against 47 K for guessing, and by 267 K (50%; +255 K) in 8 of decomposition, or 126 K (24%; +37 K) with graphite, against 86 K. Temperatures outside 50 to 650 °C count as those ends, and without graphite 9 of the 15 precursors didn't decompose below 650 °C. Most of the processes that grew the metal burn the ligands of Ru, Rh or Ir, and none confirms the model's growth from a chloride, or of a silicide or an aluminide. The model also missed our pass mark on published processes for Co, Cu, Ni, Pt, W and four nitrides, with no silicide or aluminide among them. They were listed beforehand, but the model was then changed after runs on closely related cycles, and a few weren't calculated. In rev-vdW-DF2 it grew the metal in 13 of 15 that did (7 if every adsorbate crowds every other, and 4 in RPBE), though two of those were only a Cu precursor's own decomposition. The count stayed at 13 until more of nitrogen's steps were added, which made it 14, but that came after these results had been seen, so the gain is no test. It grew the metal in just 2 of 12 more that had been set aside as poorer tests. It grew a conducting nitride in 2 of 10 that did, and only from 450 °C. Of 28 that gave an oxide, another nitride or nothing, it wrongly grew the conductor in 11 (4 with that crowding), and nothing in 14. With O₂ or O₃ as the only co-reactant, all 12 processes of Co, Cu, Ni and W really gave oxides, but it gave the metal in 7. It was off by a mean 122 K (23% of the absolute temperature; +89 K with its sign) in 11 lowest reported temperatures of growth, most of all on the nitrides, against 79 K for guessing their median. In 11 temperatures of decomposition, many only bounds and none on Cu or Ni, it was off by 264 K (51%; +264 K), or 135 K (26%; +84 K) with graphite, against 66 K. Those figures count as 650 °C the 2 that didn't grow below that, and the 7 that didn't decompose (1 with graphite)."], "members": [{"member": "Ru(C6H6)(chd)", "note": "No temperature can be given in rev-vdW-DF2, optB88-vdW and RPBE. Any metal from the precursor by itself grows at this compound face's rates, though it would soon cover the face, so such growth may be false. The precursor's carbon has no sink in the model's main runs, so any that stays shuts the face, and limits the growth by assumption. A lack of deposition by the precursor alone, or a window's upper end, is therefore no sign that it's stable. In the other limit, if its carbon can also become graphite with no barrier, which may be too easy, the precursor alone first goes on depositing at 425 °C in rev-vdW-DF2. Only bare C atoms and chains become graphite, so any other fragments can jam the face, and delay that by over 100 K."}, {"member": "Ru(CO)5", "note": "Any metal from the precursor by itself grows at this compound face's rates, though it would soon cover the face, so such growth may be false. The precursor's carbon has no sink in the model's main runs, so any that stays shuts the face, and limits the growth by assumption. A lack of deposition by the precursor alone, or a window's upper end, is therefore no sign that it's stable. In the other limit, if its carbon can also become graphite with no barrier, which may be too easy, the precursor alone first goes on depositing at 100 °C in rev-vdW-DF2. Only bare C atoms and chains become graphite, so any other fragments can jam the face, and delay that by over 100 K.", "rev-vdW-DF2": 373.0, "r²SCAN+rVV10": 398.0, "optB88-vdW": 373.0, "RPBE": 348.0}, {"member": "Ru(EtCp)2", "note": "No temperature can be given in rev-vdW-DF2, r²SCAN+rVV10 and RPBE. Any metal from the precursor by itself grows at this compound face's rates, though it would soon cover the face, so such growth may be false. The precursor's carbon has no sink in the model's main runs, so any that stays shuts the face, and limits the growth by assumption. A lack of deposition by the precursor alone, or a window's upper end, is therefore no sign that it's stable. In the other limit, if its carbon can also become graphite with no barrier, which may be too easy, the precursor alone first goes on depositing at 400 °C in rev-vdW-DF2. Only bare C atoms and chains become graphite, so any other fragments can jam the face, and delay that by over 100 K.", "optB88-vdW": 898.0}, {"member": "Ru(Me-amd)2(CO)2", "note": "No temperature can be given in RPBE. Any metal from the precursor by itself grows at this compound face's rates, though it would soon cover the face, so such growth may be false. The precursor's carbon has no sink in the model's main runs, so any that stays shuts the face, and limits the growth by assumption. A lack of deposition by the precursor alone, or a window's upper end, is therefore no sign that it's stable. In the other limit, if its carbon can also become graphite with no barrier, which may be too easy, the precursor alone first goes on depositing at 425 °C in rev-vdW-DF2. Only bare C atoms and chains become graphite, so any other fragments can jam the face, and delay that by over 100 K. Near or below the simulated amounts of NH* and N*, DFT's layers rebuild the face or react, so their saturation is unsure, and a real face may go on reacting.", "rev-vdW-DF2": 673.0, "r²SCAN+rVV10": 723.0}, {"member": "Ru(acac)2(CO)2", "note": "No temperature can be given in rev-vdW-DF2, r²SCAN+rVV10, optB88-vdW and RPBE. The precursor's carbon has no sink in the model's main runs, so any that stays shuts the face, and limits the growth by assumption. A lack of deposition by the precursor alone, or a window's upper end, is therefore no sign that it's stable. In the other limit, if its carbon can also become graphite with no barrier, which may be too easy, the precursor alone still stops up to 650 °C in rev-vdW-DF2. Other residues, or fragments that don't reach bare C, can still shut the face, so that is no sign of stability either. Near or below the simulated amounts of O*, DFT's layers rebuild the face or react, so their saturation is unsure, and a real face may go on reacting."}, {"member": "Ru(acac)3", "note": "No temperature can be given in rev-vdW-DF2, r²SCAN+rVV10, optB88-vdW and RPBE. The precursor's carbon has no sink in the model's main runs, so any that stays shuts the face, and limits the growth by assumption. A lack of deposition by the precursor alone, or a window's upper end, is therefore no sign that it's stable. In the other limit, if its carbon can also become graphite with no barrier, which may be too easy, the precursor alone still stops up to 650 °C in rev-vdW-DF2. Other residues, or fragments that don't reach bare C, can still shut the face, so that is no sign of stability either. Near or below the simulated amounts of O*, DFT's layers rebuild the face or react, so their saturation is unsure, and a real face may go on reacting."}, {"member": "Ru(chd)(CO)3", "note": "No temperature can be given in RPBE. Any metal from the precursor by itself grows at this compound face's rates, though it would soon cover the face, so such growth may be false. The precursor's carbon has no sink in the model's main runs, so any that stays shuts the face, and limits the growth by assumption. A lack of deposition by the precursor alone, or a window's upper end, is therefore no sign that it's stable. In the other limit, if its carbon can also become graphite with no barrier, which may be too easy, the precursor alone first goes on depositing at 400 °C in rev-vdW-DF2. Only bare C atoms and chains become graphite, so any other fragments can jam the face, and delay that by over 100 K.", "rev-vdW-DF2": 673.0, "optB88-vdW": 623.0}, {"member": "Ru(dmbd)(CO)3", "note": "No temperature can be given in optB88-vdW and RPBE. With shared crowding, 648 K. Any metal from the precursor by itself grows at this compound face's rates, though it would soon cover the face, so such growth may be false. The precursor's carbon has no sink in the model's main runs, so any that stays shuts the face, and limits the growth by assumption. A lack of deposition by the precursor alone, or a window's upper end, is therefore no sign that it's stable. In the other limit, if its carbon can also become graphite with no barrier, which may be too easy, the precursor alone first goes on depositing at 375 °C in rev-vdW-DF2. Only bare C atoms and chains become graphite, so any other fragments can jam the face, and delay that by over 100 K.", "rev-vdW-DF2": 723.0}, {"member": "Ru(tmm)(CO)3", "note": "No temperature can be given in rev-vdW-DF2, r²SCAN+rVV10, optB88-vdW and RPBE. The precursor's carbon has no sink in the model's main runs, so any that stays shuts the face, and limits the growth by assumption. A lack of deposition by the precursor alone, or a window's upper end, is therefore no sign that it's stable. Only bare C atoms and chains become graphite, so any other fragments can jam the face, and delay that by over 100 K."}, {"member": "Ru3(CO)12", "note": "Any metal from the precursor by itself grows at this compound face's rates, though it would soon cover the face, so such growth may be false. The precursor's carbon has no sink in the model's main runs, so any that stays shuts the face, and limits the growth by assumption. A lack of deposition by the precursor alone, or a window's upper end, is therefore no sign that it's stable. In the other limit, if its carbon can also become graphite with no barrier, which may be too easy, the precursor alone first goes on depositing at 100 °C in rev-vdW-DF2. Only bare C atoms and chains become graphite, so any other fragments can jam the face, and delay that by over 100 K.", "rev-vdW-DF2": 373.0, "r²SCAN+rVV10": 398.0, "optB88-vdW": 373.0, "RPBE": 348.0}, {"member": "RuCl4", "note": "Any metal from the precursor by itself grows at this compound face's rates, though it would soon cover the face, so such growth may be false. RuCl3 (which is assumed to be as volatile as RuI3) leaves as fast as its vapour pressure in the model allows at 400 to 600 °C in rev-vdW-DF2; 375 to 600 °C in r²SCAN+rVV10; 425 to 625 °C in optB88-vdW. That rate is an upper bound, and the pressure can be several powers of ten off, so any etching, onset or end of growth there is unsure. Each functional takes free RuCl4 at its own lowest spin, with 0 unpaired electrons in rev-vdW-DF2, but 4 in r²SCAN+rVV10. On the face they all began from rev-vdW-DF2's spin, so one that favours another may bind it too weakly, by up to several tenths of an eV.", "rev-vdW-DF2": 548.0, "r²SCAN+rVV10": 573.0, "optB88-vdW": 548.0, "RPBE": 673.0}, {"member": "RuCp2", "note": "No temperature can be given in rev-vdW-DF2, optB88-vdW and RPBE. With shared crowding, 723 K. Any metal from the precursor by itself grows at this compound face's rates, though it would soon cover the face, so such growth may be false. The precursor's carbon has no sink in the model's main runs, so any that stays shuts the face, and limits the growth by assumption. A lack of deposition by the precursor alone, or a window's upper end, is therefore no sign that it's stable. In the other limit, if its carbon can also become graphite with no barrier, which may be too easy, the precursor alone first goes on depositing at 350 °C in rev-vdW-DF2. Only bare C atoms and chains become graphite, so any other fragments can jam the face, and delay that by over 100 K.", "r²SCAN+rVV10": 748.0}, {"member": "RuF5", "note": "None up to 923 K in rev-vdW-DF2, r²SCAN+rVV10, optB88-vdW and RPBE. Near or below the simulated amounts of F*, DFT's layers rebuild the face or react, so their saturation is unsure, and a real face may go on reacting."}, {"member": "RuH2(PF3)4", "note": "None up to 923 K in RPBE. Any metal from the precursor by itself grows at this compound face's rates, though it would soon cover the face, so such growth may be false."}, {"member": "[RuCl2(CO)3]2", "note": "Any metal from the precursor by itself grows at this compound face's rates, though it would soon cover the face, so such growth may be false. The precursor's carbon has no sink in the model's main runs, so any that stays shuts the face, and limits the growth by assumption. A lack of deposition by the precursor alone, or a window's upper end, is therefore no sign that it's stable. In the other limit, if its carbon can also become graphite with no barrier, which may be too easy, the precursor alone first goes on depositing at 300 °C in rev-vdW-DF2. Only bare C atoms and chains become graphite, so any other fragments can jam the face, and delay that by over 100 K. RuCl3 (which is assumed to be as volatile as RuI3) leaves as fast as its vapour pressure in the model allows at 400 to 525 °C in rev-vdW-DF2; 350 to 550 °C in r²SCAN+rVV10; 425 to 550 °C in optB88-vdW. That rate is an upper bound, and the pressure can be several powers of ten off, so any etching, onset or end of growth there is unsure.", "rev-vdW-DF2": 573.0, "r²SCAN+rVV10": 573.0, "optB88-vdW": 573.0, "RPBE": 523.0}]}, {"quantity": "the lowest temperature at which one dose of the precursor by itself leaves a C atom a nm² in broken ligands, in K", "methods_and_checks": ["Our own mean-field simulations of thermal ALD on one face of the film, every 25 °C from 50 to 650 °C, with rate constants from plane-wave DFT: rev-vdW-DF2's structures and vibrations, and each functional's single points. Doses are 10 Pa of the precursor for 2 s and 100 Pa of each co-reactant for 10 s. optB88-vdW is close kin to rev-vdW-DF2, and RPBE has no dispersion, which can give a molecule a false barrier to landing. The model has only the film's own surface and buries free carbon only where a quantity says so, so it can miss the decomposition that ends a real window. It assumes that by-products never return, so that an uphill cycle can run, that a dose of Si or B limits itself, and that just one layer of a compound film can react in a cycle, and mixes freely. It also assumes that H and a co-reactant's own species don't crowd the precursor's, though in DFT's layers they do. Many windows rest on that, so a note gives rev-vdW-DF2's value with shared crowding where it differs. Each cycle has its own list of steps, whose choice can change a carbon-bearing precursor's growth hundreds of times, and decide whether there is any. A full layer can jam, since a step's products need their whole size in it, which can give a false lack of growth. Growth can be very sensitive to those sizes: making one residue 7% smaller cut one cycle's a hundredfold, and giving fragments that differ only in H their own sizes, in place of one, moved some onsets by over 200 K, in several functionals alike. Growth counts as the film's where it's near its composition, the precursor doesn't go on depositing with its residues, and no one foreign solid stays favoured, with over one atom a nm² of its foreign elements on the face, through all the doses (in unlimited growth, the precursor's) of the last cycle, or of most of the last ones where they swing. One usually is after some dose, so a real film may be impure. Growth doesn't count as self-limited where a longer dose of the precursor, or of a co-reactant with Al or Zn, was found to raise the deposit steeply, to several layers. All four functionals put every checked deposition from a halide, a carbonyl or RuO4 too far uphill, by about half of its enthalpy's mean size, so a lack of growth, or etching, may be false even where they agree. This model missed our pass mark against published processes (70% of each outcome right, and temperatures within 50 K, better than guessing their median and 75% in order). So did an earlier version, whose cases guided its changes. It ran at its own doses, on flat faces, and is fitted to no case, but wasn't built blind to any. Growth counted, self-limited or not, at any temperature that the paper tried, unless one foreign solid stayed favoured. The figures are rev-vdW-DF2's. Its new cases are too few for a pass. Of 6 processes that grew the metal, it grew it in 3, but all of those are just old cases with one more dose. In 6 that grew an oxide or a nitride, it grew no metal, but nothing else either. For 7 precursors, its temperatures of decomposition were a mean 219 K from the published ones (42% of the absolute temperature; +162 K with its sign), or 120 K (23%; +40 K) if their carbon can become graphite, against 85 K for guessing their median. Many of the published ones are only upper bounds, and one is disputed. On the old cases, which are no test of the changes, it grew the metal in 19 of the 24 that did (RPBE in 4, and rev-vdW-DF2 in 2 if every adsorbate crowds every other), and wrongly in 3 of the 11 that didn't. It was off by 78 K (16%; +58 K) in 18 lowest reported temperatures of growth, against 47 K for guessing, and by 267 K (50%; +255 K) in 8 of decomposition, or 126 K (24%; +37 K) with graphite, against 86 K. Temperatures outside 50 to 650 °C count as those ends, and without graphite 9 of the 15 precursors didn't decompose below 650 °C. Most of the processes that grew the metal burn the ligands of Ru, Rh or Ir, and none confirms the model's growth from a chloride, or of a silicide or an aluminide. The model also missed our pass mark on published processes for Co, Cu, Ni, Pt, W and four nitrides, with no silicide or aluminide among them. They were listed beforehand, but the model was then changed after runs on closely related cycles, and a few weren't calculated. In rev-vdW-DF2 it grew the metal in 13 of 15 that did (7 if every adsorbate crowds every other, and 4 in RPBE), though two of those were only a Cu precursor's own decomposition. The count stayed at 13 until more of nitrogen's steps were added, which made it 14, but that came after these results had been seen, so the gain is no test. It grew the metal in just 2 of 12 more that had been set aside as poorer tests. It grew a conducting nitride in 2 of 10 that did, and only from 450 °C. Of 28 that gave an oxide, another nitride or nothing, it wrongly grew the conductor in 11 (4 with that crowding), and nothing in 14. With O₂ or O₃ as the only co-reactant, all 12 processes of Co, Cu, Ni and W really gave oxides, but it gave the metal in 7. It was off by a mean 122 K (23% of the absolute temperature; +89 K with its sign) in 11 lowest reported temperatures of growth, most of all on the nitrides, against 79 K for guessing their median. In 11 temperatures of decomposition, many only bounds and none on Cu or Ni, it was off by 264 K (51%; +264 K), or 135 K (26%; +84 K) with graphite, against 66 K. Those figures count as 650 °C the 2 that didn't grow below that, and the 7 that didn't decompose (1 with graphite)."], "members": [{"member": "Ru(C6H6)(chd)", "note": "None up to 923 K in RPBE. Perhaps lower in rev-vdW-DF2, r²SCAN+rVV10 and optB88-vdW. Any metal from the precursor by itself grows at this compound face's rates, though it would soon cover the face, so such growth may be false. The precursor's carbon has no sink in the model's main runs, so any that stays shuts the face, and limits the growth by assumption. A lack of deposition by the precursor alone, or a window's upper end, is therefore no sign that it's stable. In the other limit, if its carbon can also become graphite with no barrier, which may be too easy, the precursor alone first goes on depositing at 425 °C in rev-vdW-DF2. Only bare C atoms and chains become graphite, so any other fragments can jam the face, and delay that by over 100 K.", "rev-vdW-DF2": 323.0, "r²SCAN+rVV10": 323.0, "optB88-vdW": 323.0}, {"member": "Ru(CO)5", "note": "None up to 923 K in rev-vdW-DF2, r²SCAN+rVV10, optB88-vdW and RPBE. Any metal from the precursor by itself grows at this compound face's rates, though it would soon cover the face, so such growth may be false. The precursor's carbon has no sink in the model's main runs, so any that stays shuts the face, and limits the growth by assumption. A lack of deposition by the precursor alone, or a window's upper end, is therefore no sign that it's stable. In the other limit, if its carbon can also become graphite with no barrier, which may be too easy, the precursor alone first goes on depositing at 100 °C in rev-vdW-DF2. Only bare C atoms and chains become graphite, so any other fragments can jam the face, and delay that by over 100 K."}, {"member": "Ru(EtCp)2", "note": "None up to 923 K in RPBE. Perhaps lower in rev-vdW-DF2, r²SCAN+rVV10 and optB88-vdW. Any metal from the precursor by itself grows at this compound face's rates, though it would soon cover the face, so such growth may be false. The precursor's carbon has no sink in the model's main runs, so any that stays shuts the face, and limits the growth by assumption. A lack of deposition by the precursor alone, or a window's upper end, is therefore no sign that it's stable. In the other limit, if its carbon can also become graphite with no barrier, which may be too easy, the precursor alone first goes on depositing at 400 °C in rev-vdW-DF2. Only bare C atoms and chains become graphite, so any other fragments can jam the face, and delay that by over 100 K.", "rev-vdW-DF2": 323.0, "r²SCAN+rVV10": 323.0, "optB88-vdW": 323.0}, {"member": "Ru(Me-amd)2(CO)2", "note": "None up to 923 K in RPBE. Perhaps lower in rev-vdW-DF2. With shared crowding, 373 K. Any metal from the precursor by itself grows at this compound face's rates, though it would soon cover the face, so such growth may be false. The precursor's carbon has no sink in the model's main runs, so any that stays shuts the face, and limits the growth by assumption. A lack of deposition by the precursor alone, or a window's upper end, is therefore no sign that it's stable. In the other limit, if its carbon can also become graphite with no barrier, which may be too easy, the precursor alone first goes on depositing at 425 °C in rev-vdW-DF2. Only bare C atoms and chains become graphite, so any other fragments can jam the face, and delay that by over 100 K. Near or below the simulated amounts of NH* and N*, DFT's layers rebuild the face or react, so their saturation is unsure, and a real face may go on reacting.", "rev-vdW-DF2": 323.0, "r²SCAN+rVV10": 348.0, "optB88-vdW": 348.0}, {"member": "Ru(acac)2(CO)2", "note": "None up to 923 K in RPBE. Perhaps lower in rev-vdW-DF2, r²SCAN+rVV10 and optB88-vdW. The precursor's carbon has no sink in the model's main runs, so any that stays shuts the face, and limits the growth by assumption. A lack of deposition by the precursor alone, or a window's upper end, is therefore no sign that it's stable. In the other limit, if its carbon can also become graphite with no barrier, which may be too easy, the precursor alone still stops up to 650 °C in rev-vdW-DF2. Other residues, or fragments that don't reach bare C, can still shut the face, so that is no sign of stability either. Near or below the simulated amounts of O*, DFT's layers rebuild the face or react, so their saturation is unsure, and a real face may go on reacting.", "rev-vdW-DF2": 323.0, "r²SCAN+rVV10": 323.0, "optB88-vdW": 323.0}, {"member": "Ru(acac)3", "note": "None up to 923 K in RPBE. Perhaps lower in rev-vdW-DF2, r²SCAN+rVV10 and optB88-vdW. The precursor's carbon has no sink in the model's main runs, so any that stays shuts the face, and limits the growth by assumption. A lack of deposition by the precursor alone, or a window's upper end, is therefore no sign that it's stable. In the other limit, if its carbon can also become graphite with no barrier, which may be too easy, the precursor alone still stops up to 650 °C in rev-vdW-DF2. Other residues, or fragments that don't reach bare C, can still shut the face, so that is no sign of stability either. Near or below the simulated amounts of O*, DFT's layers rebuild the face or react, so their saturation is unsure, and a real face may go on reacting.", "rev-vdW-DF2": 323.0, "r²SCAN+rVV10": 323.0, "optB88-vdW": 323.0}, {"member": "Ru(chd)(CO)3", "note": "None up to 923 K in RPBE. With shared crowding, 373 K. Any metal from the precursor by itself grows at this compound face's rates, though it would soon cover the face, so such growth may be false. The precursor's carbon has no sink in the model's main runs, so any that stays shuts the face, and limits the growth by assumption. A lack of deposition by the precursor alone, or a window's upper end, is therefore no sign that it's stable. In the other limit, if its carbon can also become graphite with no barrier, which may be too easy, the precursor alone first goes on depositing at 400 °C in rev-vdW-DF2. Only bare C atoms and chains become graphite, so any other fragments can jam the face, and delay that by over 100 K.", "rev-vdW-DF2": 348.0, "r²SCAN+rVV10": 373.0, "optB88-vdW": 348.0}, {"member": "Ru(dmbd)(CO)3", "note": "None up to 923 K in RPBE. Any metal from the precursor by itself grows at this compound face's rates, though it would soon cover the face, so such growth may be false. The precursor's carbon has no sink in the model's main runs, so any that stays shuts the face, and limits the growth by assumption. A lack of deposition by the precursor alone, or a window's upper end, is therefore no sign that it's stable. In the other limit, if its carbon can also become graphite with no barrier, which may be too easy, the precursor alone first goes on depositing at 375 °C in rev-vdW-DF2. Only bare C atoms and chains become graphite, so any other fragments can jam the face, and delay that by over 100 K."}, {"member": "Ru(tmm)(CO)3", "note": "None up to 923 K in RPBE. The precursor's carbon has no sink in the model's main runs, so any that stays shuts the face, and limits the growth by assumption. A lack of deposition by the precursor alone, or a window's upper end, is therefore no sign that it's stable. Only bare C atoms and chains become graphite, so any other fragments can jam the face, and delay that by over 100 K."}, {"member": "Ru3(CO)12", "note": "None up to 923 K in rev-vdW-DF2, r²SCAN+rVV10, optB88-vdW and RPBE. Any metal from the precursor by itself grows at this compound face's rates, though it would soon cover the face, so such growth may be false. The precursor's carbon has no sink in the model's main runs, so any that stays shuts the face, and limits the growth by assumption. A lack of deposition by the precursor alone, or a window's upper end, is therefore no sign that it's stable. In the other limit, if its carbon can also become graphite with no barrier, which may be too easy, the precursor alone first goes on depositing at 100 °C in rev-vdW-DF2. Only bare C atoms and chains become graphite, so any other fragments can jam the face, and delay that by over 100 K."}, {"member": "RuCp2", "note": "None up to 923 K in RPBE. Perhaps lower in rev-vdW-DF2, r²SCAN+rVV10 and optB88-vdW. Any metal from the precursor by itself grows at this compound face's rates, though it would soon cover the face, so such growth may be false. The precursor's carbon has no sink in the model's main runs, so any that stays shuts the face, and limits the growth by assumption. A lack of deposition by the precursor alone, or a window's upper end, is therefore no sign that it's stable. In the other limit, if its carbon can also become graphite with no barrier, which may be too easy, the precursor alone first goes on depositing at 350 °C in rev-vdW-DF2. Only bare C atoms and chains become graphite, so any other fragments can jam the face, and delay that by over 100 K.", "rev-vdW-DF2": 323.0, "r²SCAN+rVV10": 323.0, "optB88-vdW": 323.0}, {"member": "[RuCl2(CO)3]2", "note": "None up to 923 K in rev-vdW-DF2, r²SCAN+rVV10, optB88-vdW and RPBE. Any metal from the precursor by itself grows at this compound face's rates, though it would soon cover the face, so such growth may be false. The precursor's carbon has no sink in the model's main runs, so any that stays shuts the face, and limits the growth by assumption. A lack of deposition by the precursor alone, or a window's upper end, is therefore no sign that it's stable. In the other limit, if its carbon can also become graphite with no barrier, which may be too easy, the precursor alone first goes on depositing at 300 °C in rev-vdW-DF2. Only bare C atoms and chains become graphite, so any other fragments can jam the face, and delay that by over 100 K. RuCl3 (which is assumed to be as volatile as RuI3) leaves as fast as its vapour pressure in the model allows at 400 to 525 °C in rev-vdW-DF2; 350 to 550 °C in r²SCAN+rVV10; 425 to 550 °C in optB88-vdW. That rate is an upper bound, and the pressure can be several powers of ten off, so any etching, onset or end of growth there is unsure."}]}, {"quantity": "the lowest temperature at which the precursor by itself goes on depositing if its carbon can also become graphite with no barrier, in K", "methods_and_checks": ["Our own mean-field simulations of thermal ALD on one face of the film, every 25 °C from 50 to 650 °C, with rate constants from plane-wave DFT: rev-vdW-DF2's structures and vibrations, and each functional's single points. Doses are 10 Pa of the precursor for 2 s and 100 Pa of each co-reactant for 10 s. optB88-vdW is close kin to rev-vdW-DF2, and RPBE has no dispersion, which can give a molecule a false barrier to landing. The model has only the film's own surface and buries free carbon only where a quantity says so, so it can miss the decomposition that ends a real window. It assumes that by-products never return, so that an uphill cycle can run, that a dose of Si or B limits itself, and that just one layer of a compound film can react in a cycle, and mixes freely. It also assumes that H and a co-reactant's own species don't crowd the precursor's, though in DFT's layers they do. Many windows rest on that, so a note gives rev-vdW-DF2's value with shared crowding where it differs. Each cycle has its own list of steps, whose choice can change a carbon-bearing precursor's growth hundreds of times, and decide whether there is any. A full layer can jam, since a step's products need their whole size in it, which can give a false lack of growth. Growth can be very sensitive to those sizes: making one residue 7% smaller cut one cycle's a hundredfold, and giving fragments that differ only in H their own sizes, in place of one, moved some onsets by over 200 K, in several functionals alike. Growth counts as the film's where it's near its composition, the precursor doesn't go on depositing with its residues, and no one foreign solid stays favoured, with over one atom a nm² of its foreign elements on the face, through all the doses (in unlimited growth, the precursor's) of the last cycle, or of most of the last ones where they swing. One usually is after some dose, so a real film may be impure. Growth doesn't count as self-limited where a longer dose of the precursor, or of a co-reactant with Al or Zn, was found to raise the deposit steeply, to several layers. All four functionals put every checked deposition from a halide, a carbonyl or RuO4 too far uphill, by about half of its enthalpy's mean size, so a lack of growth, or etching, may be false even where they agree. This model missed our pass mark against published processes (70% of each outcome right, and temperatures within 50 K, better than guessing their median and 75% in order). So did an earlier version, whose cases guided its changes. It ran at its own doses, on flat faces, and is fitted to no case, but wasn't built blind to any. Growth counted, self-limited or not, at any temperature that the paper tried, unless one foreign solid stayed favoured. The figures are rev-vdW-DF2's. Its new cases are too few for a pass. Of 6 processes that grew the metal, it grew it in 3, but all of those are just old cases with one more dose. In 6 that grew an oxide or a nitride, it grew no metal, but nothing else either. For 7 precursors, its temperatures of decomposition were a mean 219 K from the published ones (42% of the absolute temperature; +162 K with its sign), or 120 K (23%; +40 K) if their carbon can become graphite, against 85 K for guessing their median. Many of the published ones are only upper bounds, and one is disputed. On the old cases, which are no test of the changes, it grew the metal in 19 of the 24 that did (RPBE in 4, and rev-vdW-DF2 in 2 if every adsorbate crowds every other), and wrongly in 3 of the 11 that didn't. It was off by 78 K (16%; +58 K) in 18 lowest reported temperatures of growth, against 47 K for guessing, and by 267 K (50%; +255 K) in 8 of decomposition, or 126 K (24%; +37 K) with graphite, against 86 K. Temperatures outside 50 to 650 °C count as those ends, and without graphite 9 of the 15 precursors didn't decompose below 650 °C. Most of the processes that grew the metal burn the ligands of Ru, Rh or Ir, and none confirms the model's growth from a chloride, or of a silicide or an aluminide. The model also missed our pass mark on published processes for Co, Cu, Ni, Pt, W and four nitrides, with no silicide or aluminide among them. They were listed beforehand, but the model was then changed after runs on closely related cycles, and a few weren't calculated. In rev-vdW-DF2 it grew the metal in 13 of 15 that did (7 if every adsorbate crowds every other, and 4 in RPBE), though two of those were only a Cu precursor's own decomposition. The count stayed at 13 until more of nitrogen's steps were added, which made it 14, but that came after these results had been seen, so the gain is no test. It grew the metal in just 2 of 12 more that had been set aside as poorer tests. It grew a conducting nitride in 2 of 10 that did, and only from 450 °C. Of 28 that gave an oxide, another nitride or nothing, it wrongly grew the conductor in 11 (4 with that crowding), and nothing in 14. With O₂ or O₃ as the only co-reactant, all 12 processes of Co, Cu, Ni and W really gave oxides, but it gave the metal in 7. It was off by a mean 122 K (23% of the absolute temperature; +89 K with its sign) in 11 lowest reported temperatures of growth, most of all on the nitrides, against 79 K for guessing their median. In 11 temperatures of decomposition, many only bounds and none on Cu or Ni, it was off by 264 K (51%; +264 K), or 135 K (26%; +84 K) with graphite, against 66 K. Those figures count as 650 °C the 2 that didn't grow below that, and the 7 that didn't decompose (1 with graphite)."], "members": [{"member": "Ru(C6H6)(chd)", "note": "No temperature can be given in RPBE. Any metal from the precursor by itself grows at this compound face's rates, though it would soon cover the face, so such growth may be false. The precursor's carbon has no sink in the model's main runs, so any that stays shuts the face, and limits the growth by assumption. A lack of deposition by the precursor alone, or a window's upper end, is therefore no sign that it's stable. In the other limit, if its carbon can also become graphite with no barrier, which may be too easy, the precursor alone first goes on depositing at 425 °C in rev-vdW-DF2. Only bare C atoms and chains become graphite, so any other fragments can jam the face, and delay that by over 100 K.", "r²SCAN+rVV10": 723.0, "optB88-vdW": 723.0}, {"member": "Ru(CO)5", "note": "Any metal from the precursor by itself grows at this compound face's rates, though it would soon cover the face, so such growth may be false. The precursor's carbon has no sink in the model's main runs, so any that stays shuts the face, and limits the growth by assumption. A lack of deposition by the precursor alone, or a window's upper end, is therefore no sign that it's stable. In the other limit, if its carbon can also become graphite with no barrier, which may be too easy, the precursor alone first goes on depositing at 100 °C in rev-vdW-DF2. Only bare C atoms and chains become graphite, so any other fragments can jam the face, and delay that by over 100 K.", "rev-vdW-DF2": 373.0, "r²SCAN+rVV10": 398.0, "optB88-vdW": 373.0, "RPBE": 348.0}, {"member": "Ru(EtCp)2", "note": "No temperature can be given in RPBE. Any metal from the precursor by itself grows at this compound face's rates, though it would soon cover the face, so such growth may be false. The precursor's carbon has no sink in the model's main runs, so any that stays shuts the face, and limits the growth by assumption. A lack of deposition by the precursor alone, or a window's upper end, is therefore no sign that it's stable. In the other limit, if its carbon can also become graphite with no barrier, which may be too easy, the precursor alone first goes on depositing at 400 °C in rev-vdW-DF2. Only bare C atoms and chains become graphite, so any other fragments can jam the face, and delay that by over 100 K.", "rev-vdW-DF2": 673.0, "optB88-vdW": 648.0}, {"member": "Ru(Me-amd)2(CO)2", "note": "No temperature can be given in RPBE. Any metal from the precursor by itself grows at this compound face's rates, though it would soon cover the face, so such growth may be false. The precursor's carbon has no sink in the model's main runs, so any that stays shuts the face, and limits the growth by assumption. A lack of deposition by the precursor alone, or a window's upper end, is therefore no sign that it's stable. In the other limit, if its carbon can also become graphite with no barrier, which may be too easy, the precursor alone first goes on depositing at 425 °C in rev-vdW-DF2. Only bare C atoms and chains become graphite, so any other fragments can jam the face, and delay that by over 100 K. Near or below the simulated amounts of NH* and N*, DFT's layers rebuild the face or react, so their saturation is unsure, and a real face may go on reacting.", "r²SCAN+rVV10": 748.0}, {"member": "Ru(acac)2(CO)2", "note": "No temperature can be given in rev-vdW-DF2, r²SCAN+rVV10, optB88-vdW and RPBE. The precursor's carbon has no sink in the model's main runs, so any that stays shuts the face, and limits the growth by assumption. A lack of deposition by the precursor alone, or a window's upper end, is therefore no sign that it's stable. In the other limit, if its carbon can also become graphite with no barrier, which may be too easy, the precursor alone still stops up to 650 °C in rev-vdW-DF2. Other residues, or fragments that don't reach bare C, can still shut the face, so that is no sign of stability either. Near or below the simulated amounts of O*, DFT's layers rebuild the face or react, so their saturation is unsure, and a real face may go on reacting."}, {"member": "Ru(acac)3", "note": "No temperature can be given in rev-vdW-DF2, r²SCAN+rVV10, optB88-vdW and RPBE. The precursor's carbon has no sink in the model's main runs, so any that stays shuts the face, and limits the growth by assumption. A lack of deposition by the precursor alone, or a window's upper end, is therefore no sign that it's stable. In the other limit, if its carbon can also become graphite with no barrier, which may be too easy, the precursor alone still stops up to 650 °C in rev-vdW-DF2. Other residues, or fragments that don't reach bare C, can still shut the face, so that is no sign of stability either. Near or below the simulated amounts of O*, DFT's layers rebuild the face or react, so their saturation is unsure, and a real face may go on reacting."}, {"member": "Ru(chd)(CO)3", "note": "No temperature can be given in RPBE. Any metal from the precursor by itself grows at this compound face's rates, though it would soon cover the face, so such growth may be false. The precursor's carbon has no sink in the model's main runs, so any that stays shuts the face, and limits the growth by assumption. A lack of deposition by the precursor alone, or a window's upper end, is therefore no sign that it's stable. In the other limit, if its carbon can also become graphite with no barrier, which may be too easy, the precursor alone first goes on depositing at 400 °C in rev-vdW-DF2. Only bare C atoms and chains become graphite, so any other fragments can jam the face, and delay that by over 100 K.", "rev-vdW-DF2": 673.0, "optB88-vdW": 623.0}, {"member": "Ru(dmbd)(CO)3", "note": "No temperature can be given in RPBE. Any metal from the precursor by itself grows at this compound face's rates, though it would soon cover the face, so such growth may be false. The precursor's carbon has no sink in the model's main runs, so any that stays shuts the face, and limits the growth by assumption. A lack of deposition by the precursor alone, or a window's upper end, is therefore no sign that it's stable. In the other limit, if its carbon can also become graphite with no barrier, which may be too easy, the precursor alone first goes on depositing at 375 °C in rev-vdW-DF2. Only bare C atoms and chains become graphite, so any other fragments can jam the face, and delay that by over 100 K.", "rev-vdW-DF2": 648.0, "r²SCAN+rVV10": 648.0, "optB88-vdW": 648.0}, {"member": "Ru(tmm)(CO)3", "note": "No temperature can be given in RPBE. The precursor's carbon has no sink in the model's main runs, so any that stays shuts the face, and limits the growth by assumption. A lack of deposition by the precursor alone, or a window's upper end, is therefore no sign that it's stable. Only bare C atoms and chains become graphite, so any other fragments can jam the face, and delay that by over 100 K."}, {"member": "Ru3(CO)12", "note": "Any metal from the precursor by itself grows at this compound face's rates, though it would soon cover the face, so such growth may be false. The precursor's carbon has no sink in the model's main runs, so any that stays shuts the face, and limits the growth by assumption. A lack of deposition by the precursor alone, or a window's upper end, is therefore no sign that it's stable. In the other limit, if its carbon can also become graphite with no barrier, which may be too easy, the precursor alone first goes on depositing at 100 °C in rev-vdW-DF2. Only bare C atoms and chains become graphite, so any other fragments can jam the face, and delay that by over 100 K.", "rev-vdW-DF2": 373.0, "r²SCAN+rVV10": 398.0, "optB88-vdW": 373.0, "RPBE": 348.0}, {"member": "RuCp2", "note": "No temperature can be given in RPBE. Any metal from the precursor by itself grows at this compound face's rates, though it would soon cover the face, so such growth may be false. The precursor's carbon has no sink in the model's main runs, so any that stays shuts the face, and limits the growth by assumption. A lack of deposition by the precursor alone, or a window's upper end, is therefore no sign that it's stable. In the other limit, if its carbon can also become graphite with no barrier, which may be too easy, the precursor alone first goes on depositing at 350 °C in rev-vdW-DF2. Only bare C atoms and chains become graphite, so any other fragments can jam the face, and delay that by over 100 K.", "rev-vdW-DF2": 623.0, "r²SCAN+rVV10": 648.0, "optB88-vdW": 623.0}, {"member": "[RuCl2(CO)3]2", "note": "Any metal from the precursor by itself grows at this compound face's rates, though it would soon cover the face, so such growth may be false. The precursor's carbon has no sink in the model's main runs, so any that stays shuts the face, and limits the growth by assumption. A lack of deposition by the precursor alone, or a window's upper end, is therefore no sign that it's stable. In the other limit, if its carbon can also become graphite with no barrier, which may be too easy, the precursor alone first goes on depositing at 300 °C in rev-vdW-DF2. Only bare C atoms and chains become graphite, so any other fragments can jam the face, and delay that by over 100 K. RuCl3 (which is assumed to be as volatile as RuI3) leaves as fast as its vapour pressure in the model allows at 400 to 525 °C in rev-vdW-DF2; 350 to 550 °C in r²SCAN+rVV10; 425 to 550 °C in optB88-vdW. That rate is an upper bound, and the pressure can be several powers of ten off, so any etching, onset or end of growth there is unsure.", "rev-vdW-DF2": 573.0, "r²SCAN+rVV10": 573.0, "optB88-vdW": 573.0, "RPBE": 523.0}]}, {"quantity": "the width of the film's window of self-limited growth up to 400 °C, in K (25 for each temperature in it)", "methods_and_checks": ["Our own mean-field simulations of thermal ALD on one face of the film, every 25 °C from 50 to 650 °C, with rate constants from plane-wave DFT: rev-vdW-DF2's structures and vibrations, and each functional's single points. Doses are 10 Pa of the precursor for 2 s and 100 Pa of each co-reactant for 10 s. optB88-vdW is close kin to rev-vdW-DF2, and RPBE has no dispersion, which can give a molecule a false barrier to landing. The model has only the film's own surface and buries free carbon only where a quantity says so, so it can miss the decomposition that ends a real window. It assumes that by-products never return, so that an uphill cycle can run, that a dose of Si or B limits itself, and that just one layer of a compound film can react in a cycle, and mixes freely. It also assumes that H and a co-reactant's own species don't crowd the precursor's, though in DFT's layers they do. Many windows rest on that, so a note gives rev-vdW-DF2's value with shared crowding where it differs. Each cycle has its own list of steps, whose choice can change a carbon-bearing precursor's growth hundreds of times, and decide whether there is any. A full layer can jam, since a step's products need their whole size in it, which can give a false lack of growth. Growth can be very sensitive to those sizes: making one residue 7% smaller cut one cycle's a hundredfold, and giving fragments that differ only in H their own sizes, in place of one, moved some onsets by over 200 K, in several functionals alike. Growth counts as the film's where it's near its composition, the precursor doesn't go on depositing with its residues, and no one foreign solid stays favoured, with over one atom a nm² of its foreign elements on the face, through all the doses (in unlimited growth, the precursor's) of the last cycle, or of most of the last ones where they swing. One usually is after some dose, so a real film may be impure. Growth doesn't count as self-limited where a longer dose of the precursor, or of a co-reactant with Al or Zn, was found to raise the deposit steeply, to several layers. All four functionals put every checked deposition from a halide, a carbonyl or RuO4 too far uphill, by about half of its enthalpy's mean size, so a lack of growth, or etching, may be false even where they agree. This model missed our pass mark against published processes (70% of each outcome right, and temperatures within 50 K, better than guessing their median and 75% in order). So did an earlier version, whose cases guided its changes. It ran at its own doses, on flat faces, and is fitted to no case, but wasn't built blind to any. Growth counted, self-limited or not, at any temperature that the paper tried, unless one foreign solid stayed favoured. The figures are rev-vdW-DF2's. Its new cases are too few for a pass. Of 6 processes that grew the metal, it grew it in 3, but all of those are just old cases with one more dose. In 6 that grew an oxide or a nitride, it grew no metal, but nothing else either. For 7 precursors, its temperatures of decomposition were a mean 219 K from the published ones (42% of the absolute temperature; +162 K with its sign), or 120 K (23%; +40 K) if their carbon can become graphite, against 85 K for guessing their median. Many of the published ones are only upper bounds, and one is disputed. On the old cases, which are no test of the changes, it grew the metal in 19 of the 24 that did (RPBE in 4, and rev-vdW-DF2 in 2 if every adsorbate crowds every other), and wrongly in 3 of the 11 that didn't. It was off by 78 K (16%; +58 K) in 18 lowest reported temperatures of growth, against 47 K for guessing, and by 267 K (50%; +255 K) in 8 of decomposition, or 126 K (24%; +37 K) with graphite, against 86 K. Temperatures outside 50 to 650 °C count as those ends, and without graphite 9 of the 15 precursors didn't decompose below 650 °C. Most of the processes that grew the metal burn the ligands of Ru, Rh or Ir, and none confirms the model's growth from a chloride, or of a silicide or an aluminide. The model also missed our pass mark on published processes for Co, Cu, Ni, Pt, W and four nitrides, with no silicide or aluminide among them. They were listed beforehand, but the model was then changed after runs on closely related cycles, and a few weren't calculated. In rev-vdW-DF2 it grew the metal in 13 of 15 that did (7 if every adsorbate crowds every other, and 4 in RPBE), though two of those were only a Cu precursor's own decomposition. The count stayed at 13 until more of nitrogen's steps were added, which made it 14, but that came after these results had been seen, so the gain is no test. It grew the metal in just 2 of 12 more that had been set aside as poorer tests. It grew a conducting nitride in 2 of 10 that did, and only from 450 °C. Of 28 that gave an oxide, another nitride or nothing, it wrongly grew the conductor in 11 (4 with that crowding), and nothing in 14. With O₂ or O₃ as the only co-reactant, all 12 processes of Co, Cu, Ni and W really gave oxides, but it gave the metal in 7. It was off by a mean 122 K (23% of the absolute temperature; +89 K with its sign) in 11 lowest reported temperatures of growth, most of all on the nitrides, against 79 K for guessing their median. In 11 temperatures of decomposition, many only bounds and none on Cu or Ni, it was off by 264 K (51%; +264 K), or 135 K (26%; +84 K) with graphite, against 66 K. Those figures count as 650 °C the 2 that didn't grow below that, and the 7 that didn't decompose (1 with graphite)."], "members": [{"member": "Ru(C6H6)(chd)", "note": "Any metal from the precursor by itself grows at this compound face's rates, though it would soon cover the face, so such growth may be false. The precursor's carbon has no sink in the model's main runs, so any that stays shuts the face, and limits the growth by assumption. A lack of deposition by the precursor alone, or a window's upper end, is therefore no sign that it's stable. In the other limit, if its carbon can also become graphite with no barrier, which may be too easy, the precursor alone first goes on depositing at 425 °C in rev-vdW-DF2. Only bare C atoms and chains become graphite, so any other fragments can jam the face, and delay that by over 100 K. ", "rev-vdW-DF2": 0.0, "r²SCAN+rVV10": 0.0, "optB88-vdW": 0.0, "RPBE": 0.0}, {"member": "Ru(CO)5", "note": "Any metal from the precursor by itself grows at this compound face's rates, though it would soon cover the face, so such growth may be false. The precursor's carbon has no sink in the model's main runs, so any that stays shuts the face, and limits the growth by assumption. A lack of deposition by the precursor alone, or a window's upper end, is therefore no sign that it's stable. In the other limit, if its carbon can also become graphite with no barrier, which may be too easy, the precursor alone first goes on depositing at 100 °C in rev-vdW-DF2. Only bare C atoms and chains become graphite, so any other fragments can jam the face, and delay that by over 100 K.", "rev-vdW-DF2": 0.0, "r²SCAN+rVV10": 0.0, "optB88-vdW": 0.0, "RPBE": 0.0}, {"member": "Ru(EtCp)2", "note": "Any metal from the precursor by itself grows at this compound face's rates, though it would soon cover the face, so such growth may be false. The precursor's carbon has no sink in the model's main runs, so any that stays shuts the face, and limits the growth by assumption. A lack of deposition by the precursor alone, or a window's upper end, is therefore no sign that it's stable. In the other limit, if its carbon can also become graphite with no barrier, which may be too easy, the precursor alone first goes on depositing at 400 °C in rev-vdW-DF2. Only bare C atoms and chains become graphite, so any other fragments can jam the face, and delay that by over 100 K.", "rev-vdW-DF2": 0.0, "r²SCAN+rVV10": 0.0, "optB88-vdW": 0.0, "RPBE": 0.0}, {"member": "Ru(Me-amd)2(CO)2", "note": "Any metal from the precursor by itself grows at this compound face's rates, though it would soon cover the face, so such growth may be false. The precursor's carbon has no sink in the model's main runs, so any that stays shuts the face, and limits the growth by assumption. A lack of deposition by the precursor alone, or a window's upper end, is therefore no sign that it's stable. In the other limit, if its carbon can also become graphite with no barrier, which may be too easy, the precursor alone first goes on depositing at 425 °C in rev-vdW-DF2. Only bare C atoms and chains become graphite, so any other fragments can jam the face, and delay that by over 100 K. Near or below the simulated amounts of NH* and N*, DFT's layers rebuild the face or react, so their saturation is unsure, and a real face may go on reacting.", "rev-vdW-DF2": 0.0, "r²SCAN+rVV10": 0.0, "optB88-vdW": 0.0, "RPBE": 0.0}, {"member": "Ru(acac)2(CO)2", "note": "The precursor's carbon has no sink in the model's main runs, so any that stays shuts the face, and limits the growth by assumption. A lack of deposition by the precursor alone, or a window's upper end, is therefore no sign that it's stable. In the other limit, if its carbon can also become graphite with no barrier, which may be too easy, the precursor alone still stops up to 650 °C in rev-vdW-DF2. Other residues, or fragments that don't reach bare C, can still shut the face, so that is no sign of stability either. Near or below the simulated amounts of O*, DFT's layers rebuild the face or react, so their saturation is unsure, and a real face may go on reacting.", "rev-vdW-DF2": 0.0, "r²SCAN+rVV10": 0.0, "optB88-vdW": 0.0, "RPBE": 0.0}, {"member": "Ru(acac)3", "note": "The precursor's carbon has no sink in the model's main runs, so any that stays shuts the face, and limits the growth by assumption. A lack of deposition by the precursor alone, or a window's upper end, is therefore no sign that it's stable. In the other limit, if its carbon can also become graphite with no barrier, which may be too easy, the precursor alone still stops up to 650 °C in rev-vdW-DF2. Other residues, or fragments that don't reach bare C, can still shut the face, so that is no sign of stability either. Near or below the simulated amounts of O*, DFT's layers rebuild the face or react, so their saturation is unsure, and a real face may go on reacting.", "rev-vdW-DF2": 0.0, "r²SCAN+rVV10": 0.0, "optB88-vdW": 0.0, "RPBE": 0.0}, {"member": "Ru(chd)(CO)3", "note": "Any metal from the precursor by itself grows at this compound face's rates, though it would soon cover the face, so such growth may be false. The precursor's carbon has no sink in the model's main runs, so any that stays shuts the face, and limits the growth by assumption. A lack of deposition by the precursor alone, or a window's upper end, is therefore no sign that it's stable. In the other limit, if its carbon can also become graphite with no barrier, which may be too easy, the precursor alone first goes on depositing at 400 °C in rev-vdW-DF2. Only bare C atoms and chains become graphite, so any other fragments can jam the face, and delay that by over 100 K.", "rev-vdW-DF2": 0.0, "r²SCAN+rVV10": 0.0, "optB88-vdW": 0.0, "RPBE": 0.0}, {"member": "Ru(dmbd)(CO)3", "note": "Any metal from the precursor by itself grows at this compound face's rates, though it would soon cover the face, so such growth may be false. The precursor's carbon has no sink in the model's main runs, so any that stays shuts the face, and limits the growth by assumption. A lack of deposition by the precursor alone, or a window's upper end, is therefore no sign that it's stable. In the other limit, if its carbon can also become graphite with no barrier, which may be too easy, the precursor alone first goes on depositing at 375 °C in rev-vdW-DF2. Only bare C atoms and chains become graphite, so any other fragments can jam the face, and delay that by over 100 K.", "rev-vdW-DF2": 0.0, "r²SCAN+rVV10": 0.0, "optB88-vdW": 0.0, "RPBE": 0.0}, {"member": "Ru(tmm)(CO)3", "note": "The precursor's carbon has no sink in the model's main runs, so any that stays shuts the face, and limits the growth by assumption. A lack of deposition by the precursor alone, or a window's upper end, is therefore no sign that it's stable. Only bare C atoms and chains become graphite, so any other fragments can jam the face, and delay that by over 100 K.", "rev-vdW-DF2": 0.0, "r²SCAN+rVV10": 0.0, "optB88-vdW": 0.0, "RPBE": 0.0}, {"member": "Ru3(CO)12", "note": "Any metal from the precursor by itself grows at this compound face's rates, though it would soon cover the face, so such growth may be false. The precursor's carbon has no sink in the model's main runs, so any that stays shuts the face, and limits the growth by assumption. A lack of deposition by the precursor alone, or a window's upper end, is therefore no sign that it's stable. In the other limit, if its carbon can also become graphite with no barrier, which may be too easy, the precursor alone first goes on depositing at 100 °C in rev-vdW-DF2. Only bare C atoms and chains become graphite, so any other fragments can jam the face, and delay that by over 100 K.", "rev-vdW-DF2": 0.0, "r²SCAN+rVV10": 0.0, "optB88-vdW": 0.0, "RPBE": 0.0}, {"member": "RuCl4", "note": "Any metal from the precursor by itself grows at this compound face's rates, though it would soon cover the face, so such growth may be false. RuCl3 (which is assumed to be as volatile as RuI3) leaves as fast as its vapour pressure in the model allows at 400 to 600 °C in rev-vdW-DF2; 375 to 600 °C in r²SCAN+rVV10; 425 to 625 °C in optB88-vdW. That rate is an upper bound, and the pressure can be several powers of ten off, so any etching, onset or end of growth there is unsure. Each functional takes free RuCl4 at its own lowest spin, with 0 unpaired electrons in rev-vdW-DF2, but 4 in r²SCAN+rVV10. On the face they all began from rev-vdW-DF2's spin, so one that favours another may bind it too weakly, by up to several tenths of an eV. In rev-vdW-DF2 at 250 to 400 °C a dose converts or removes nearly all of the main solid in the one layer within reach, so with a deeper reach it might go on.", "rev-vdW-DF2": 0.0, "r²SCAN+rVV10": 0.0, "optB88-vdW": 0.0, "RPBE": 0.0}, {"member": "RuCp2", "note": "Any metal from the precursor by itself grows at this compound face's rates, though it would soon cover the face, so such growth may be false. The precursor's carbon has no sink in the model's main runs, so any that stays shuts the face, and limits the growth by assumption. A lack of deposition by the precursor alone, or a window's upper end, is therefore no sign that it's stable. In the other limit, if its carbon can also become graphite with no barrier, which may be too easy, the precursor alone first goes on depositing at 350 °C in rev-vdW-DF2. Only bare C atoms and chains become graphite, so any other fragments can jam the face, and delay that by over 100 K.", "rev-vdW-DF2": 0.0, "r²SCAN+rVV10": 0.0, "optB88-vdW": 0.0, "RPBE": 0.0}, {"member": "RuF5", "note": "RuF4 (which is assumed to be as volatile as RhF4) leaves as fast as its vapour pressure in the model allows at 100 °C in rev-vdW-DF2; 175 °C in r²SCAN+rVV10; 150 to 200 °C in optB88-vdW. That rate is an upper bound, and the pressure can be several powers of ten off, so any etching, onset or end of growth there is unsure. In rev-vdW-DF2 at 50 to 400 °C a dose converts or removes nearly all of the main solid in the one layer within reach, so with a deeper reach it might go on. Near or below the simulated amounts of F*, DFT's layers rebuild the face or react, so their saturation is unsure, and a real face may go on reacting.", "rev-vdW-DF2": 0.0, "r²SCAN+rVV10": 0.0, "optB88-vdW": 0.0, "RPBE": 0.0}, {"member": "RuH2(PF3)4", "note": "Any metal from the precursor by itself grows at this compound face's rates, though it would soon cover the face, so such growth may be false. Only thresholds tell the two apart, so it may still rise in step with the dose.", "rev-vdW-DF2": 0.0, "r²SCAN+rVV10": 0.0, "optB88-vdW": 0.0, "RPBE": 0.0}, {"member": "[RuCl2(CO)3]2", "note": "Any metal from the precursor by itself grows at this compound face's rates, though it would soon cover the face, so such growth may be false. The precursor's carbon has no sink in the model's main runs, so any that stays shuts the face, and limits the growth by assumption. A lack of deposition by the precursor alone, or a window's upper end, is therefore no sign that it's stable. In the other limit, if its carbon can also become graphite with no barrier, which may be too easy, the precursor alone first goes on depositing at 300 °C in rev-vdW-DF2. Only bare C atoms and chains become graphite, so any other fragments can jam the face, and delay that by over 100 K. RuCl3 (which is assumed to be as volatile as RuI3) leaves as fast as its vapour pressure in the model allows at 400 to 525 °C in rev-vdW-DF2; 350 to 550 °C in r²SCAN+rVV10; 425 to 550 °C in optB88-vdW. That rate is an upper bound, and the pressure can be several powers of ten off, so any etching, onset or end of growth there is unsure. At 50 °C in RPBE the cycles don't settle, but swing, and their mean is given. Such swings need the model's uniform layer, and may not be real. In rev-vdW-DF2 at 175 to 400 °C a dose converts or removes nearly all of the main solid in the one layer within reach, so with a deeper reach it might go on.", "rev-vdW-DF2": 0.0, "r²SCAN+rVV10": 0.0, "optB88-vdW": 0.0, "RPBE": 0.0}], "agreement": {"margin": 25.0, "all methods but RPBE": {"on_each_member's_sign": {"agree": 0, "disagree": 0, "too_close_to_tell": 15}, "on_each_pair's_order": {"agree": 0, "disagree": 0, "too_close_to_tell": 105}}, "all methods": {"on_each_member's_sign": {"agree": 0, "disagree": 0, "too_close_to_tell": 15}, "on_each_pair's_order": {"agree": 0, "disagree": 0, "too_close_to_tell": 105}}, "r²SCAN+rVV10 against rev-vdW-DF2": {"on_each_member's_sign": {"agree": 0, "disagree": 0, "too_close_to_tell": 15}, "on_each_pair's_order": {"agree": 0, "disagree": 0, "too_close_to_tell": 105}, "mean_difference": 0.0, "mean_absolute_difference_as_percent_of_the_mean_size": null, "mean_absolute_difference_in_changes_between_members_as_percent_of_their_mean_size": null}, "optB88-vdW against rev-vdW-DF2": {"on_each_member's_sign": {"agree": 0, "disagree": 0, "too_close_to_tell": 15}, "on_each_pair's_order": {"agree": 0, "disagree": 0, "too_close_to_tell": 105}, "mean_difference": 0.0, "mean_absolute_difference_as_percent_of_the_mean_size": null, "mean_absolute_difference_in_changes_between_members_as_percent_of_their_mean_size": null}, "RPBE against rev-vdW-DF2": {"on_each_member's_sign": {"agree": 0, "disagree": 0, "too_close_to_tell": 15}, "on_each_pair's_order": {"agree": 0, "disagree": 0, "too_close_to_tell": 105}, "mean_difference": 0.0, "mean_absolute_difference_as_percent_of_the_mean_size": null, "mean_absolute_difference_in_changes_between_members_as_percent_of_their_mean_size": null}}}]}